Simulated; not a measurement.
{"material": "Fdd2 TiP₂S₆(100) on Fd-3m Si(100)", "family": "junctions of semiconductors and insulators", "design": {"substrate": "Si", "film": "TiP2S6", "fit": 1}, "method": "One abrupt interface between two stoichiometric slabs in vacuum, at 0 K, with the film strained to the substrate. Indices are on the axes of each space group's standard setting. Each crystal was relaxed beforehand in r²SCAN+rVV10 in VASP. The learned potential PET-MAD ranked its faces and endings, and with D3 chose the arrangement, and but for magnetic metals and some other magnets set the film's thinning and inner displacements and each slab's far face, which DFT holds as they are. r²SCAN+rVV10 in our DFT code (PAW, 480 eV, dipole correction) relaxed up to 6 Å on each side of the interface, and the same atoms of each slab alone, for up to three pairs of endings. The values are those of the pair with the highest work of separation less the cost of its two cuts, which is the potential's less what the bare slabs gain in DFT. Band edges are those of the unstrained bulk crystals in HSE06, plus any spin–orbit shift from r²SCAN in VASP, lined up by the atoms' potentials in each slab's middle, and followed to the interface along any field there.", "check_against_measurements": {"summary": "The valence offsets were compared with published measurements on 103 pairs, whatever face was measured, and the conduction offsets on 40, many of them derived from measured gaps. They were 0.91 and 0.93 eV off (root mean square). Half of the valence offsets were within 0.38 eV, but 19 missed by over 1 eV, and the worst by 3.9 eV. Sorted afterwards, those with a face that is said to be made neutral by a partly filled plane, or with a warning of a field, did no better than predicting no change, and those with a gap of over 6 eV were about 1.2 eV off. The work and the dipole are unchecked. About a fifth of the library was added after this comparison: most of its magnets, ordered alloys and semimetals, every crystal of over 24 atoms, and those with Pr, Nd or a noble gas.", "properties": {"valence offset": {"bar": "missed, with a mean error in a change of 0.92 eV, against a bar of 0.35 and 1.76 for predicting no change", "least_change_taken_as_resolved": "0.95 eV"}, "conduction offset": {"bar": "missed, with a mean error in a change of 0.70 eV, against a bar of 0.35 and 1.42 for predicting no change", "least_change_taken_as_resolved": "0.95 eV"}}}, "known_limit": "Our DFT code often warns that a k-mesh, which is shifted off Γ, lacks the crystal's symmetry. For 107 bulk crystals with that warning, the HSE06 gaps were within 0.1 eV of VASP's. Its effect on the slabs is untested.", "warnings": ["Nothing tests how far the two crystals would react in time, or whether this interface could be grown. Other faces, endings or oxygen contents can give very different values."], "caution": "Some of these results are doubtful; see the notes after them.", "substrate": {"formula": "Si", "space_group": "Fd-3m", "lattice_lengths_A": [5.431, 5.431, 5.431], "face": "(100)", "cells_in_the_ending": 1, "outer_planes_before_relaxing": "Si, Si at 1.4 Å, Si at 2.7 Å", "hse06_gap_eV": 1.12, "r2scan_rvv10_gap_without_spin_orbit_coupling_eV": 0.72, "spin_orbit_coupling_included": false, "bare_ionisation_energy_eV": 5.27, "bare_electron_affinity_eV": 4.15}, "film": {"formula": "TiP2S6", "space_group": "Fdd2", "lattice_lengths_A": [7.633, 11.07, 21.064], "face": "(100)", "cells_in_the_ending": 1, "outer_planes_before_relaxing": "S₂, P at 1.2 Å, TiS₄ at 2.0 Å, P₂ at 3.0 Å (the cut goes through a plane of TiS₆, and leaves it partly filled, with S₂)", "on_the_relaxed_bare_face": "each element's outermost atom lies at a depth of 0.0 Å for S, 1.2 Å for P and 2.2 Å for Ti", "note": "The lattice lengths are the unstrained crystal's, and the bare levels the strained film's.", "hse06_gap_eV": 2.33, "r2scan_rvv10_gap_without_spin_orbit_coupling_eV": 1.57, "spin_orbit_coupling_included": false, "bare_ionisation_energy_eV": 7.07, "bare_electron_affinity_eV": 4.74}, "fit": "1 cell of TiP₂S₆(100) on 8 of Si(100), with [010] along [010], in 118.0 Å² and 242 atoms; the film is strained by +3.1% and −1.9% in the plane and +0.1% along its normal", "values": {"valence_offset_eV": -1.39, "conduction_offset_eV": -0.18, "work_of_separation_J_per_m2": 0.73, "shortest_distance_across_A": 2.17, "interface_dipole_eV": 0.41, "alignment": "staggered (type II), with the lower conduction edge in TiP₂S₆ and the higher valence edge in Si"}, "standard_errors": {}, "definitions": {"valence_offset_eV": "The film's valence edge less the substrate's.", "conduction_offset_eV": "The film's conduction edge less the substrate's.", "work_of_separation_J_per_m2": "The energy to part the interface into two relaxed slabs, with the film still strained.", "shortest_distance_across_A": "The shortest distance between an atom of the substrate and one of the film.", "interface_dipole_eV": "How far joining raises the film's levels against the substrate's, from where a common vacuum level puts them."}, "search": ["the learned potential PET-MAD, with D3's dispersion, relaxed 32 placings, and has a work of separation of 0.86 J/m² for this one", "Si ends, before relaxing and in one cell of its face, in Si, Si at 1.4 Å, Si at 2.7 Å", "TiP₂S₆ ends, before relaxing and in one cell of its face, in S₂, P at 1.2 Å, TiS₄ at 2.0 Å, P₂ at 3.0 Å (the cut goes through a plane of TiS₆, and leaves it partly filled, with S₂)", "the far face of Si, away from the interface, is capped with hydrogen, which the count of atoms includes"], "other_endings": [], "bonding": "shortest distance across 2.17 Å (S–Si, the film's atom first); contacts within 1.17 times their covalent radii and 0.7 Å of both atoms' shortest: S–Si 4.2 per nm² at 2.17–2.24 Å, Ti–Si 0.8 per nm² at 2.60 Å", "structure": {"cell_A": [[-7.681, 7.681, 0.0], [-3.84, -11.521, 0.0], [0.0, 0.0, 57.6]], "symbols": "Si Si Si Si Si Si Si Si Si Si Si Si Si Si Si Si Si H H Si Si Si Si Si Si Si Si Si Si Si Si Si Si Si Si Si H H Si Si Si Si Si Si Si Si Si Si Si Si Si Si Si Si Si H H Si Si Si Si Si Si Si Si Si Si Si Si Si Si Si Si Si H H Si Si Si Si Si Si Si Si Si Si Si Si Si Si Si Si Si H H Si Si Si Si Si Si Si Si Si Si Si Si Si Si Si Si Si H H Si Si Si Si Si Si Si Si Si Si Si Si Si Si Si Si Si H H Si Si Si Si Si Si Si Si Si Si Si Si Si Si Si Si Si H H S S P S S Ti S S P P S S S Ti S S S P P S S S Ti S S S P P S S S Ti S S S P P S S S Ti S S S P P S S S Ti S S S P P S S S Ti S S S P P S S S Ti S S S P P S S S Ti S S S P P S S Ti S S P S S", "substrate_atoms": 152, "positions_from_the_learned_potential_A": [[-5.76, -1.62, 7.99], [-7.68, -1.94, 9.28], [-7.68, -3.86, 10.64], [-5.76, -3.84, 12.0], [-5.76, -1.92, 13.35], [-7.68, -1.92, 14.71], [-7.68, -3.84, 16.07], [-5.76, -3.84, 17.42], [-5.76, -1.92, 18.78], [-7.68, -1.92, 20.14], [-7.68, -3.84, 21.5], [-5.76, -3.84, 22.85], [-5.76, -1.92, 24.21], [-7.67, -1.92, 25.56], [-7.68, -3.75, 27.01], [-5.73, -3.85, 28.37], [-4.91, -1.94, 29.6], [-5.77, -0.15, 7.77], [-5.76, -2.18, 6.62], [-5.76, 2.22, 7.99], [-7.68, 1.9, 9.28], [-7.68, -0.02, 10.64], [-5.76, 0.0, 12.0], [-5.76, 1.92, 13.35], [-7.68, 1.92, 14.71], [-7.68, 0.0, 16.07], [-5.76, 0.0, 17.42], [-5.76, 1.92, 18.78], [-7.68, 1.92, 20.14], [-7.68, 0.0, 21.5], [-5.76, 0.0, 22.85], [-5.76, 1.92, 24.21], [-7.67, 1.88, 25.63], [-7.68, -0.11, 27.04], [-5.73, 0.02, 28.47], [-6.6, 2.04, 29.51], [-5.77, 3.69, 7.77], [-5.76, 1.66, 6.62], [-9.6, -5.46, 7.99], [-7.68, 5.74, 9.28], [-7.68, 3.82, 10.64], [-5.76, 3.84, 12.0], [-5.76, 5.76, 13.35], [-7.68, 5.76, 14.71], [-7.68, 3.84, 16.07], [-5.76, 3.84, 17.42], [-9.6, -5.76, 18.78], [-7.68, 5.76, 20.14], [-7.68, 3.84, 21.5], [-5.76, 3.84, 22.85], [-5.76, 5.76, 24.21], [-7.67, 5.77, 25.48], [-7.68, 3.92, 26.83], [-5.8, 3.85, 28.22], [-8.83, -5.75, 29.28], [-9.61, -3.99, 7.77], [-5.76, 5.5, 6.62], [-1.92, -5.46, 7.99], [-3.84, -5.79, 9.28], [-3.84, -7.7, 10.64], [-9.6, 0.0, 12.0], [-1.92, -5.76, 13.35], [-3.84, -5.76, 14.71], [-3.84, -7.68, 16.07], [-9.6, 0.0, 17.42], [-9.6, 1.92, 18.78], [-3.84, -5.76, 20.14], [-3.84, -7.68, 21.5], [-9.6, 0.0, 22.85], [-1.92, -5.76, 24.21], [-3.85, -5.78, 25.51], [-3.85, -7.62, 26.94], [-9.67, -0.13, 28.37], [-9.02, 1.91, 29.35], [-1.93, -3.99, 7.77], [-9.6, 1.66, 6.62], [-1.92, -1.62, 7.99], [-3.84, -1.94, 9.28], [-3.84, -3.86, 10.64], [-1.92, -3.84, 12.0], [-1.92, -1.92, 13.35], [-3.84, -1.92, 14.71], [-3.84, -3.84, 16.07], [-1.92, -3.84, 17.42], [-1.92, -1.92, 18.78], [-3.84, -1.92, 20.14], [-3.84, -3.84, 21.5], [-1.92, -3.84, 22.85], [-1.92, -1.92, 24.21], [-3.86, -1.9, 25.6], [-3.91, -3.91, 26.87], [-1.95, -3.88, 28.11], [-2.37, -2.04, 29.49], [-1.93, -0.15, 7.77], [-1.92, -2.18, 6.62], [-5.76, -9.3, 7.99], [-3.84, 1.9, 9.28], [-3.84, -0.02, 10.64], [-1.92, 0.0, 12.0], [-1.92, 1.92, 13.35], [-3.84, 1.92, 14.71], [-3.84, 0.0, 16.07], [-1.92, 0.0, 17.42], [-5.76, -9.6, 18.78], [-3.84, 1.92, 20.14], [-3.84, 0.0, 21.5], [-1.92, 0.0, 22.85], [-1.92, 1.92, 24.21], [-3.84, 1.91, 25.53], [-3.86, 0.07, 26.97], [-1.88, -0.07, 28.24], [-5.01, -9.66, 29.41], [-5.77, -7.83, 7.77], [-1.92, 1.66, 6.62], [-5.76, -5.46, 7.99], [-7.68, -5.79, 9.28], [-3.84, 3.82, 10.64], [-5.76, -7.68, 12.0], [-5.76, -5.76, 13.35], [-7.68, -5.76, 14.71], [-3.84, 3.84, 16.07], [-5.76, -7.68, 17.42], [-5.76, -5.76, 18.78], [-7.68, -5.76, 20.14], [-7.68, -7.68, 21.5], [-5.76, -7.68, 22.85], [-5.76, -5.76, 24.21], [-7.67, -5.74, 25.63], [-3.83, 3.77, 26.92], [-5.76, -7.67, 28.33], [-6.43, -5.76, 29.63], [-5.77, -3.99, 7.77], [-5.76, -6.02, 6.62], [-9.6, -1.62, 7.99], [-3.84, -9.63, 9.28], [-7.68, 7.66, 10.64], [-9.6, -3.84, 12.0], [-9.6, -1.92, 13.35], [-3.84, -9.6, 14.71], [0.0, 0.0, 16.07], [-9.6, -3.84, 17.42], [-9.6, -1.92, 18.78], [-3.84, -9.6, 20.14], [-11.52, -3.84, 21.5], [-9.6, -3.84, 22.85], [-9.6, -1.92, 24.21], [-3.84, -9.6, 25.61], [-7.64, 7.59, 26.9], [-9.64, -3.74, 28.38], [-10.26, -1.95, 29.83], [-9.61, -0.15, 7.77], [-9.6, -2.18, 6.62], [-4.68, -9.72, 50.98], [-3.83, 0.14, 50.61], [-2.0, 0.83, 49.82], [-3.3, -3.43, 49.4], [-1.32, -0.79, 48.76], [-3.67, -1.15, 48.72], [-4.11, 3.47, 48.93], [-6.05, -5.33, 48.98], [-2.95, 2.02, 48.15], [-4.89, -3.86, 48.24], [-4.04, 0.6, 47.13], [-9.0, -5.29, 47.33], [-5.72, -2.07, 47.75], [-6.99, -6.7, 47.15], [-2.57, -5.95, 46.96], [-5.43, -8.56, 46.99], [-7.53, 3.86, 46.98], [-4.06, -4.72, 46.37], [-5.98, 4.86, 46.11], [-5.67, -5.54, 45.44], [-7.48, 0.9, 45.37], [-4.45, 3.78, 45.35], [-8.92, 2.88, 45.24], [-0.43, -0.35, 45.1], [-3.17, -3.28, 45.26], [-9.86, -1.5, 45.06], [-6.97, 5.84, 44.38], [-8.89, 0.07, 44.18], [-7.91, 4.25, 43.5], [-5.14, -9.11, 43.43], [-2.33, -6.11, 43.44], [-10.87, -2.87, 43.32], [-6.4, -2.04, 43.22], [-9.41, -4.83, 43.21], [-3.71, 0.06, 43.16], [-7.91, -0.92, 42.48], [-2.15, 1.0, 42.26], [-9.47, -1.86, 41.58], [-3.65, -2.91, 41.53], [-0.64, -0.12, 41.52], [-5.11, -0.95, 41.42], [-4.25, 3.49, 41.3], [-7.06, 0.49, 41.31], [-5.98, -5.36, 41.24], [-3.13, 1.99, 40.56], [-5.05, -3.77, 40.36], [-4.07, 0.41, 39.67], [-8.98, -5.27, 39.61], [-6.17, -2.27, 39.62], [-7.03, -6.71, 39.5], [-2.56, -5.88, 39.39], [-5.57, -8.67, 39.39], [-7.55, 3.9, 39.34], [-4.07, -4.76, 38.66], [-5.99, 4.84, 38.44], [-5.63, -5.7, 37.76], [-7.49, 0.93, 37.71], [-4.48, 3.73, 37.7], [-8.95, 2.89, 37.59], [-0.41, -0.35, 37.47], [-3.22, -3.35, 37.49], [-9.82, -1.52, 37.42], [-6.97, 5.84, 36.74], [-8.88, 0.08, 36.54], [-7.96, 4.28, 35.85], [-5.02, -8.97, 35.81], [-2.33, -6.13, 35.77], [-10.81, -2.89, 35.73], [-6.2, -1.82, 35.62], [-9.43, -4.86, 35.51], [-3.95, 0.99, 34.71], [-7.86, -0.91, 34.84], [-1.96, 1.42, 34.36], [-9.3, -2.05, 33.97], [-3.48, -2.5, 33.56], [-0.65, -0.0, 33.86], [-5.13, -0.82, 33.81], [-7.34, -7.35, 32.83], [-7.16, 0.49, 33.56], [-6.28, -4.51, 33.72], [-5.95, -8.78, 32.55], [-4.94, -3.56, 32.52], [-2.53, 1.38, 31.07], [-5.97, -1.92, 31.56], [-5.54, -5.98, 32.07], [-6.43, 2.79, 31.55], [-4.14, -7.85, 32.29], [-8.32, 3.62, 32.12], [-2.05, -5.46, 31.36], [-0.83, -2.18, 31.01]], "relaxed_positions_A": [[-5.76, -1.62, 7.99], [-7.68, -1.94, 9.28], [-7.68, -3.86, 10.64], [-5.76, -3.84, 12.0], [-5.76, -1.92, 13.35], [-7.68, -1.92, 14.71], [-7.68, -3.84, 16.07], [-5.76, -3.84, 17.42], [-5.76, -1.92, 18.78], [-7.68, -1.92, 20.14], [-7.68, -3.84, 21.5], [-5.76, -3.84, 22.85], [-5.76, -1.92, 24.21], [-7.67, -1.91, 25.55], [-7.68, -3.75, 27.0], [-5.73, -3.82, 28.36], [-4.91, -1.93, 29.59], [-5.77, -0.15, 7.77], [-5.76, -2.18, 6.62], [-5.76, 2.22, 7.99], [-7.68, 1.9, 9.28], [-7.68, -0.02, 10.64], [-5.76, 0.0, 12.0], [-5.76, 1.92, 13.35], [-7.68, 1.92, 14.71], [-7.68, 0.0, 16.07], [-5.76, 0.0, 17.42], [-5.76, 1.92, 18.78], [-7.68, 1.92, 20.14], [-7.68, 0.0, 21.5], [-5.76, 0.0, 22.85], [-5.76, 1.92, 24.21], [-7.67, 1.88, 25.63], [-7.69, -0.1, 27.04], [-5.73, 0.02, 28.46], [-6.59, 2.05, 29.5], [-5.77, 3.69, 7.77], [-5.76, 1.66, 6.62], [-9.6, -5.46, 7.99], [-7.68, 5.74, 9.28], [-7.68, 3.82, 10.64], [-5.76, 3.84, 12.0], [-5.76, 5.76, 13.35], [-7.68, 5.76, 14.71], [-7.68, 3.84, 16.07], [-5.76, 3.84, 17.42], [-9.6, -5.76, 18.78], [-7.68, 5.76, 20.14], [-7.68, 3.84, 21.5], [-5.76, 3.84, 22.85], [-5.76, 5.76, 24.21], [-7.67, 5.78, 25.48], [-7.67, 3.93, 26.83], [-5.77, 3.87, 28.22], [-8.81, -5.72, 29.29], [-9.61, -3.99, 7.77], [-5.76, 5.5, 6.62], [-1.92, -5.46, 7.99], [-3.84, -5.79, 9.28], [-3.84, -7.7, 10.64], [-9.6, 0.0, 12.0], [-1.92, -5.76, 13.35], [-3.84, -5.76, 14.71], [-3.84, -7.68, 16.07], [-9.6, 0.0, 17.42], [-9.6, 1.92, 18.78], [-3.84, -5.76, 20.14], [-3.84, -7.68, 21.5], [-9.6, 0.0, 22.85], [-1.92, -5.76, 24.21], [-3.85, -5.78, 25.51], [-3.84, -7.62, 26.95], [-9.67, -0.14, 28.39], [-9.01, 1.91, 29.35], [-1.93, -3.99, 7.77], [-9.6, 1.66, 6.62], [-1.92, -1.62, 7.99], [-3.84, -1.94, 9.28], [-3.84, -3.86, 10.64], [-1.92, -3.84, 12.0], [-1.92, -1.92, 13.35], [-3.84, -1.92, 14.71], [-3.84, -3.84, 16.07], [-1.92, -3.84, 17.42], [-1.92, -1.92, 18.78], [-3.84, -1.92, 20.14], [-3.84, -3.84, 21.5], [-1.92, -3.84, 22.85], [-1.92, -1.92, 24.21], [-3.86, -1.9, 25.61], [-3.89, -3.91, 26.87], [-1.94, -3.87, 28.12], [-2.36, -2.02, 29.49], [-1.93, -0.15, 7.77], [-1.92, -2.18, 6.62], [-5.76, -9.3, 7.99], [-3.84, 1.9, 9.28], [-3.84, -0.02, 10.64], [-1.92, 0.0, 12.0], [-1.92, 1.92, 13.35], [-3.84, 1.92, 14.71], [-3.84, 0.0, 16.07], [-1.92, 0.0, 17.42], [-5.76, -9.6, 18.78], [-3.84, 1.92, 20.14], [-3.84, 0.0, 21.5], [-1.92, 0.0, 22.85], [-1.92, 1.92, 24.21], [-3.84, 1.91, 25.53], [-3.86, 0.07, 26.97], [-1.87, -0.05, 28.23], [-4.99, -9.64, 29.41], [-5.77, -7.83, 7.77], [-1.92, 1.66, 6.62], [-5.76, -5.46, 7.99], [-7.68, -5.79, 9.28], [-3.84, 3.82, 10.64], [-5.76, -7.68, 12.0], [-5.76, -5.76, 13.35], [-7.68, -5.76, 14.71], [-3.84, 3.84, 16.07], [-5.76, -7.68, 17.42], [-5.76, -5.76, 18.78], [-7.68, -5.76, 20.14], [-7.68, -7.68, 21.5], [-5.76, -7.68, 22.85], [-5.76, -5.76, 24.21], [-7.67, -5.73, 25.64], [-3.82, 3.77, 26.91], [-5.77, -7.68, 28.31], [-6.41, -5.75, 29.59], [-5.77, -3.99, 7.77], [-5.76, -6.02, 6.62], [-9.6, -1.62, 7.99], [-3.84, -9.63, 9.28], [-7.68, 7.66, 10.64], [-9.6, -3.84, 12.0], [-9.6, -1.92, 13.35], [-3.84, -9.6, 14.71], [0.0, 0.0, 16.07], [-9.6, -3.84, 17.42], [-9.6, -1.92, 18.78], [-3.84, -9.6, 20.14], [-11.52, -3.84, 21.5], [-9.6, -3.84, 22.85], [-9.6, -1.92, 24.21], [-3.84, -9.6, 25.62], [-7.62, 7.6, 26.91], [-9.63, -3.71, 28.39], [-10.25, -1.94, 29.88], [-9.61, -0.15, 7.77], [-9.6, -2.18, 6.62], [-4.66, -9.73, 51.01], [-3.81, 0.12, 50.64], [-1.97, 0.81, 49.85], [-3.27, -3.45, 49.43], [-1.3, -0.81, 48.79], [-3.65, -1.17, 48.75], [-4.09, 3.45, 48.96], [-6.03, -5.35, 49.01], [-2.92, 2.0, 48.18], [-4.87, -3.87, 48.27], [-4.02, 0.58, 47.15], [-8.97, -5.31, 47.36], [-5.69, -2.09, 47.77], [-6.96, -6.72, 47.18], [-2.55, -5.97, 46.99], [-5.41, -8.58, 47.02], [-7.5, 3.84, 47.01], [-4.03, -4.74, 46.39], [-5.96, 4.84, 46.14], [-5.65, -5.56, 45.47], [-7.46, 0.89, 45.4], [-4.42, 3.76, 45.38], [-8.9, 2.86, 45.27], [-0.41, -0.37, 45.13], [-3.15, -3.3, 45.28], [-9.83, -1.52, 45.09], [-6.94, 5.82, 44.41], [-8.87, 0.05, 44.21], [-7.89, 4.23, 43.52], [-5.12, -9.13, 43.46], [-2.31, -6.13, 43.47], [-10.84, -2.89, 43.35], [-6.38, -2.06, 43.24], [-9.39, -4.85, 43.24], [-3.69, 0.04, 43.19], [-7.88, -0.93, 42.51], [-2.12, 0.99, 42.29], [-9.45, -1.87, 41.61], [-3.63, -2.93, 41.56], [-0.62, -0.13, 41.55], [-5.08, -0.97, 41.44], [-4.23, 3.48, 41.32], [-7.04, 0.48, 41.34], [-5.96, -5.38, 41.27], [-3.1, 1.98, 40.59], [-5.03, -3.79, 40.39], [-4.05, 0.39, 39.7], [-8.96, -5.28, 39.64], [-6.15, -2.29, 39.65], [-7.0, -6.73, 39.53], [-2.54, -5.9, 39.42], [-5.55, -8.69, 39.41], [-7.53, 3.88, 39.36], [-4.04, -4.78, 38.68], [-5.96, 4.83, 38.47], [-5.61, -5.71, 37.79], [-7.47, 0.91, 37.74], [-4.46, 3.71, 37.73], [-8.92, 2.87, 37.62], [-0.39, -0.36, 37.5], [-3.2, -3.37, 37.51], [-9.8, -1.54, 37.45], [-6.94, 5.82, 36.76], [-8.86, 0.04, 36.56], [-7.94, 4.26, 35.89], [-5.04, -8.99, 35.86], [-2.3, -6.13, 35.81], [-10.84, -2.89, 35.71], [-6.2, -1.87, 35.63], [-9.42, -4.89, 35.54], [-4.0, 1.01, 34.67], [-7.84, -0.92, 34.85], [-1.99, 1.41, 34.38], [-9.31, -2.04, 34.0], [-3.48, -2.51, 33.56], [-0.65, -0.01, 33.88], [-5.09, -0.85, 33.81], [-7.43, -7.4, 32.86], [-7.16, 0.49, 33.59], [-6.26, -4.5, 33.77], [-5.97, -8.78, 32.57], [-4.94, -3.61, 32.48], [-2.53, 1.38, 31.08], [-5.94, -1.92, 31.58], [-5.74, -6.01, 32.09], [-6.39, 2.81, 31.53], [-4.2, -7.78, 32.31], [-8.27, 3.64, 32.13], [-2.0, -5.44, 31.4], [-0.85, -2.14, 31.03]], "largest_force_eV_per_A": 0.052}, "notes_on_the_results": {"warnings": ["Alone, the slab of Si has states deep in its gap, as a face that isn't fully reconstructed does. Its bare levels, the dipole and the work may therefore be far from a real surface's, and so may the line-up where the crystals hardly bond.", "TiP₂S₆'s bare levels, and so the dipole, are those of its partly filled plane, and may be far from a real surface's. So may the line-up, where the crystals hardly bond.", "The joined cell has next to no gap in r²SCAN, so the offsets depend on how the states there are filled.", "The joined cell has rearranged, moving an atom of S in TiP₂S₆ by 4.0 Å, and another search could end elsewhere.", "Alone, the slab of TiP₂S₆ has rearranged, moving an atom of Ti by 1.5 Å. Its bare levels are that slab's, and the work is measured against it."]}, "run_times": ["structure search with the learned potential PET-MAD and D3 (242 atoms): 737 s on 16 vCPUs (Intel Xeon).", "r²SCAN+rVV10 potentials and edges of a bulk crystal in our DFT code, 2 runs (2 to 18 atoms): 5 to 48 s each on 16 vCPUs (Intel Xeon).", "HSE06 band edges of a bulk crystal in our DFT code, 2 runs (2 to 18 atoms): 6 to 22 s each on 16 vCPUs (AMD EPYC, Intel Xeon).", "r²SCAN+rVV10 relaxation of a slab in our DFT code, 3 runs (90 to 242 atoms): 89 to 698 s each on 16 vCPUs (AMD EPYC).", "r²SCAN+rVV10 single point of a slab in our DFT code, 3 runs (90 to 242 atoms): 32 to 188 s each on 16 vCPUs (AMD EPYC)."]}